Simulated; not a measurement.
{"series": "The 180° wall on (21-30), an IDB* with a kink every 2½ cells, whose step moves those kinks, in AlN alloyed with Y, in arrangement 2", "what_changes": "the share of its Al that is replaced", "about": "These values are gathered from the members' own records, and the series may have further members that aren't given here. A pair of members is compared in the methods that have both. The methods disagree on it if two put it in opposite orders, each by more than any stated margin, and it's otherwise too close to tell if one is within that margin. Signs are counted likewise. A percentage is null where the mean size is within the margin. Agreement between methods doesn't show that they're right.", "quantities": [{"quantity": "the wall's energy, in mJ/m²", "methods_and_checks": ["Plane-wave PAW DFT at 0 K in the DFT code. The structures are r²SCAN+rVV10's, and the other methods are single points on those, scaled to their own lattices. No directly measured wall energy was found to check these against."], "members": [{"member": "8.3%", "r²SCAN+rVV10": 261.0, "r²SCAN": 247.0, "PBEsol": 254.0, "LDA": 269.0, "HSE06": 248.0}, {"member": "16.7%", "r²SCAN+rVV10": 221.0, "r²SCAN": 208.0, "PBEsol": 211.0, "LDA": 225.0, "HSE06": 205.0}, {"member": "25.0%", "r²SCAN+rVV10": 186.0, "r²SCAN": 175.0, "PBEsol": 175.0, "LDA": 186.0, "HSE06": 171.0}, {"member": "33.3%", "r²SCAN+rVV10": 185.0, "r²SCAN": 176.0, "PBEsol": 169.0, "LDA": 180.0, "HSE06": 169.0}], "agreement": {"margin": 10.0, "all methods": {"on_each_member's_sign": {"agree": 4, "disagree": 0}, "on_each_pair's_order": {"agree": 5, "disagree": 0, "too_close_to_tell": 1}}, "r²SCAN against r²SCAN+rVV10": {"on_each_member's_sign": {"agree": 4, "disagree": 0}, "on_each_pair's_order": {"agree": 5, "disagree": 0, "too_close_to_tell": 1}, "mean_difference": -11.8, "mean_absolute_difference_as_percent_of_the_mean_size": 5.5, "mean_absolute_difference_in_changes_between_members_as_percent_of_their_mean_size": 6.5}, "PBEsol against r²SCAN+rVV10": {"on_each_member's_sign": {"agree": 4, "disagree": 0}, "on_each_pair's_order": {"agree": 5, "disagree": 0, "too_close_to_tell": 1}, "mean_difference": -11.0, "mean_absolute_difference_as_percent_of_the_mean_size": 5.2, "mean_absolute_difference_in_changes_between_members_as_percent_of_their_mean_size": 10.6}, "LDA against r²SCAN+rVV10": {"on_each_member's_sign": {"agree": 4, "disagree": 0}, "on_each_pair's_order": {"agree": 5, "disagree": 0, "too_close_to_tell": 1}, "mean_difference": 1.75, "mean_absolute_difference_as_percent_of_the_mean_size": 2.0, "mean_absolute_difference_in_changes_between_members_as_percent_of_their_mean_size": 16.3}, "HSE06 against r²SCAN+rVV10": {"on_each_member's_sign": {"agree": 4, "disagree": 0}, "on_each_pair's_order": {"agree": 5, "disagree": 0, "too_close_to_tell": 1}, "mean_difference": -15.0, "mean_absolute_difference_as_percent_of_the_mean_size": 7.0, "mean_absolute_difference_in_changes_between_members_as_percent_of_their_mean_size": 3.8}}}]}